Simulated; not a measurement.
{"formula": "V5Mn4P4", "space_group": "I4/m", "property": "altermagnetism and spin splitting", "method": {"name": "r²SCAN", "program": "dft", "known_error": "Its classing of a given order agreed with a second analysis for all 137 antiferromagnets in our tests, so it is as sure as the calculated order and structure."}, "notes": ["In the calculated order, spins are opposed in half of the Mn–Mn pairs at 2.51 Å and in all at 2.62 Å. The real crystal's pattern can be another.", "The remaining notes are on the crystal's structure and ground state.", "r²SCAN can give a metal moments that are too large, or that the real one lacks, and can choose the wrong order."], "caution": "The crystal's structure or ground state is in some doubt; see the notes after the results.", "structure": {"cell": {"a": 9.659, "c": 3.389}, "sites": [["V", "2a", 0, 0, 0], ["V", "8h", 0.3056, 0.3798, 0], ["Mn", "8h", 0.1039, 0.5869, 0], ["P", "8h", 0.0645, 0.2416, 0]], "relaxed_in": "r²SCAN", "starting_structure": "a guess, made by putting other elements into a known structure and scaling its cell"}, "values": {"is_altermagnet": false, "largest_spin_moment_within_a_sphere_μB": 2.27, "best_other_order_less_best_altermagnet_meV_per_magnetic_atom": -86}, "ground_state": {"method": "r²SCAN", "program": "dft", "energy_above_hull_meV_per_atom": 52, "magnetic_order": "antiferromagnetic"}, "notes_on_the_results": {"notes": ["It isn't an altermagnet, since a translation takes one spin's atoms to the other's, which makes the two spins' bands the same at every k-point. Of the orders that were searched, the best altermagnet lies 86 meV per magnetic atom higher. That compares the best order of each sort on the structure and k-points of the search's rougher runs, and so leaves out what each gains by relaxing.", "The remaining notes are on the crystal's structure and ground state.", "In its magnetic order, a distortion strains the crystal by up to 0.3% and shifts atoms by up to 0.02 Å, which is averaged out in the structure that is given."]}}